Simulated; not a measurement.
{"material": "R-3m YOF(0001) on Fm-3m NaH(100)", "family": "junctions of semiconductors and insulators", "design": {"substrate": "NaH", "film": "YOF", "fit": 1}, "method": "One abrupt interface between two stoichiometric slabs in vacuum, at 0 K, with the film strained to the substrate. Indices are on the axes of each space group's standard setting. Each crystal was relaxed beforehand in r²SCAN+rVV10 in VASP. The learned potential PET-MAD ranked its faces and endings, and with D3 chose the arrangement, and but for magnetic metals and some other magnets set the film's thinning and inner displacements and each slab's far face, which DFT holds as they are. r²SCAN+rVV10 in our DFT code (PAW, 480 eV, dipole correction) relaxed up to 6 Å on each side of the interface, and the same atoms of each slab alone, for up to three pairs of endings. The values are those of the pair with the highest work of separation less the cost of its two cuts, which is the potential's less what the bare slabs gain in DFT. Band edges are those of the unstrained bulk crystals in HSE06, plus any spin–orbit shift from r²SCAN in VASP, lined up by the atoms' potentials in each slab's middle, and followed to the interface along any field there.", "check_against_measurements": {"summary": "The valence offsets were compared with published measurements on 103 pairs, whatever face was measured, and the conduction offsets on 40, many of them derived from measured gaps. They were 0.91 and 0.93 eV off (root mean square). Half of the valence offsets were within 0.38 eV, but 19 missed by over 1 eV, and the worst by 3.9 eV. Sorted afterwards, those with a face that is said to be made neutral by a partly filled plane, or with a warning of a field, did no better than predicting no change, and those with a gap of over 6 eV were about 1.2 eV off. The work and the dipole are unchecked. About a fifth of the library was added after this comparison: most of its magnets, ordered alloys and semimetals, every crystal of over 24 atoms, and those with Pr, Nd or a noble gas.", "properties": {"valence offset": {"bar": "missed, with a mean error in a change of 0.92 eV, against a bar of 0.35 and 1.76 for predicting no change", "least_change_taken_as_resolved": "0.95 eV"}, "conduction offset": {"bar": "missed, with a mean error in a change of 0.70 eV, against a bar of 0.35 and 1.42 for predicting no change", "least_change_taken_as_resolved": "0.95 eV"}}}, "known_limit": "Our DFT code often warns that a k-mesh, which is shifted off Γ, lacks the crystal's symmetry. For 107 bulk crystals with that warning, the HSE06 gaps were within 0.1 eV of VASP's. Its effect on the slabs is untested.", "warnings": ["Nothing tests how far the two crystals would react in time, or whether this interface could be grown. Other faces, endings or oxygen contents can give very different values."], "substrate": {"formula": "NaH", "space_group": "Fm-3m", "lattice_lengths_A": [4.759, 4.759, 4.759], "face": "(100)", "cells_in_the_ending": 1, "outer_planes_before_relaxing": "NaH, NaH at 2.4 Å", "on_the_relaxed_bare_face": "each element's outermost atom lies at a depth of 0.0 Å for H and 0.0 Å for Na", "hse06_gap_eV": 4.9, "r2scan_rvv10_gap_without_spin_orbit_coupling_eV": 4.4, "spin_orbit_coupling_included": false, "bare_ionisation_energy_eV": 5.03, "bare_electron_affinity_eV": 0.13}, "film": {"formula": "YOF", "space_group": "R-3m", "lattice_lengths_A": [3.786, 3.786, 18.832], "face": "(0001)", "cells_in_the_ending": 1, "outer_planes_before_relaxing": "F, Y at 1.0 Å, O at 1.6 Å", "on_the_relaxed_bare_face": "each element's outermost atom lies at a depth of 0.0 Å for F, 1.0 Å for Y and 1.6 Å for O", "note": "The lattice lengths are the unstrained crystal's, and the bare levels the strained film's.", "hse06_gap_eV": 6.66, "r2scan_rvv10_gap_without_spin_orbit_coupling_eV": 5.47, "spin_orbit_coupling_included": true, "bare_ionisation_energy_eV": 7.46, "bare_electron_affinity_eV": 0.8}, "fit": "7 cells of YOF(0001) on 8 of NaH(100), with [10-10] along [011], in 90.6 Å² and 254 atoms; the film is strained by +2.6% and +1.6% in the plane and −1.8% along its normal", "values": {"valence_offset_eV": -1.84, "conduction_offset_eV": -0.07, "work_of_separation_J_per_m2": 0.46, "shortest_distance_across_A": 2.25, "interface_dipole_eV": 0.59, "alignment": "between types I and II, as the two conduction edges are nearly level"}, "standard_errors": {}, "definitions": {"valence_offset_eV": "The film's valence edge less the substrate's.", "conduction_offset_eV": "The film's conduction edge less the substrate's.", "work_of_separation_J_per_m2": "The energy to part the interface into two relaxed slabs, with the film still strained.", "shortest_distance_across_A": "The shortest distance between an atom of the substrate and one of the film.", "interface_dipole_eV": "How far joining raises the film's levels against the substrate's, from where a common vacuum level puts them."}, "search": ["the learned potential PET-MAD, with D3's dispersion, relaxed 32 placings, and has a work of separation of 0.72 J/m² for this one", "NaH ends, before relaxing and in one cell of its face, in NaH, NaH at 2.4 Å", "YOF ends, before relaxing and in one cell of its face, in F, Y at 1.0 Å, O at 1.6 Å"], "other_endings": [], "bonding": "shortest distance across 2.25 Å (F–Na, the film's atom first); contacts within 1.17 times their covalent radii and 0.7 Å of both atoms' shortest: F–Na 6.6 per nm² at 2.25–2.38 Å", "structure": {"cell_A": [[-6.73, 0.0, 0.0], [-3.365, -13.461, 0.0], [0.0, 0.0, 50.4]], "symbols": "Na H Na H Na H Na H Na H Na H Na H Na H Na H Na H Na H Na H Na H Na H Na H Na H Na H Na H Na H Na H Na H Na H Na H Na H Na H Na H Na H Na H Na H Na H Na H Na H Na H Na H Na H Na H Na H Na H Na H Na H Na H Na H Na H Na H Na H Na H Na H Na H Na H Na H Na H Na H Na H Na H Na H Na H Na H Na H Na H Na H Na H Na H Na H Na H F Y O O Y F F Y O O Y F F Y O O Y F F Y O O Y F F Y O O Y F F Y O O Y F F Y O O Y F F Y O O Y F F Y O O Y F F Y O O Y F F Y O O Y F F Y O O Y F F Y O O Y F F Y O O Y F F Y O O Y F F Y O O Y F F Y O O Y F F Y O O Y F F Y O O Y F F Y O O Y F F Y O O Y F", "substrate_atoms": 128, "positions_from_the_learned_potential_A": [[-5.05, -8.41, 7.2], [-6.73, -10.09, 7.18], [-3.36, -6.72, 9.57], [-5.04, -8.41, 9.57], [-5.05, -8.41, 11.94], [-6.73, -6.73, 11.94], [-6.73, -10.1, 14.32], [-5.05, -8.41, 14.32], [-5.05, -8.41, 16.7], [-3.37, -10.1, 16.7], [-6.73, -10.1, 19.08], [-5.05, -8.41, 19.08], [-5.05, -8.43, 21.5], [-6.75, -10.11, 21.42], [-6.71, -10.23, 23.92], [-5.07, -8.53, 23.8], [-5.05, -5.05, 7.2], [-6.73, -6.73, 7.18], [-3.36, -3.36, 9.57], [-5.04, -5.04, 9.57], [-5.05, -5.05, 11.94], [-6.73, -3.37, 11.94], [-6.73, -6.73, 14.32], [-5.05, -5.05, 14.32], [-5.05, -5.05, 16.7], [-3.37, -6.73, 16.7], [-6.73, -6.73, 19.08], [-5.05, -5.05, 19.08], [-5.05, -5.05, 21.49], [-6.72, -6.73, 21.41], [-6.71, -6.81, 23.88], [-5.09, -5.1, 23.86], [-5.05, -1.68, 7.2], [-6.73, -3.36, 7.18], [-6.72, -13.45, 9.57], [-5.04, -1.68, 9.57], [-5.05, -1.68, 11.94], [-6.73, -0.0, 11.94], [-6.73, -3.37, 14.32], [-5.05, -1.68, 14.32], [-5.05, -1.68, 16.7], [-3.37, -3.37, 16.7], [-6.73, -3.37, 19.08], [-5.05, -1.68, 19.08], [-5.06, -1.68, 21.47], [-6.71, -3.37, 21.38], [-6.73, -3.38, 23.83], [-5.09, -1.68, 23.84], [-8.41, -8.41, 7.2], [-3.37, -10.09, 7.18], [-6.72, -6.72, 9.57], [-8.41, -8.41, 9.57], [-8.41, -8.41, 11.94], [-3.37, -6.73, 11.94], [-3.37, -10.1, 14.32], [-8.41, -8.41, 14.32], [-8.41, -8.41, 16.7], [-6.73, -10.1, 16.7], [-3.37, -10.1, 19.08], [-8.41, -8.41, 19.08], [-8.41, -8.4, 21.51], [-3.36, -10.09, 21.4], [-3.36, -10.03, 23.88], [-8.44, -8.29, 23.82], [-1.68, -5.05, 7.2], [-3.37, -6.73, 7.18], [-6.72, -3.36, 9.57], [-1.68, -5.04, 9.57], [-1.68, -5.05, 11.94], [-3.37, -3.37, 11.94], [-3.37, -6.73, 14.32], [-1.68, -5.05, 14.32], [-1.68, -5.05, 16.7], [-6.73, -6.73, 16.7], [-3.37, -6.73, 19.08], [-1.68, -5.05, 19.08], [-1.68, -5.04, 21.49], [-3.38, -6.71, 21.41], [-3.34, -6.59, 23.92], [-1.67, -4.92, 23.73], [-1.68, -1.68, 7.2], [-3.37, -3.36, 7.18], [-10.09, -13.45, 9.57], [-1.68, -1.68, 9.57], [-1.68, -1.68, 11.94], [-3.37, -0.0, 11.94], [-3.37, -3.37, 14.32], [-1.68, -1.68, 14.32], [-1.68, -1.68, 16.7], [-6.73, -3.37, 16.7], [-3.37, -3.37, 19.08], [-1.68, -1.68, 19.08], [-1.68, -1.69, 21.46], [-3.4, -3.35, 21.41], [-3.37, -3.26, 23.92], [-1.62, -1.66, 23.65], [-5.05, -11.78, 7.2], [-6.73, -13.46, 7.18], [-3.36, -10.09, 9.57], [-5.04, -11.77, 9.57], [-5.05, -11.78, 11.94], [-6.73, -10.1, 11.94], [-3.37, 0.0, 14.32], [-5.05, -11.78, 14.32], [-5.05, -11.78, 16.7], [-0.0, 0.0, 16.7], [-3.37, 0.0, 19.08], [-5.05, -11.78, 19.08], [-5.05, -11.8, 21.48], [-6.76, -13.46, 21.41], [-3.36, -0.08, 23.9], [-5.02, -11.88, 23.72], [-8.41, -11.78, 7.2], [-3.37, -13.46, 7.18], [-6.72, -10.09, 9.57], [-8.41, -11.77, 9.57], [-8.41, -11.78, 11.94], [-3.37, -10.1, 11.94], [0.0, 0.0, 14.32], [-8.41, -11.78, 14.32], [-8.41, -11.78, 16.7], [-3.37, 0.0, 16.7], [0.0, 0.0, 19.08], [-8.41, -11.78, 19.08], [-8.42, -11.77, 21.49], [-10.07, -13.45, 21.37], [-3.36, -13.45, 23.83], [-8.45, -11.73, 23.86], [-5.38, -5.55, 43.22], [-6.5, -3.63, 42.2], [-4.26, -3.63, 41.66], [-6.49, -3.63, 39.98], [-0.89, -1.7, 39.44], [-5.37, -5.55, 38.42], [-7.61, -5.55, 37.05], [-5.36, -5.55, 36.04], [-6.49, -3.63, 35.51], [-5.36, -5.55, 33.79], [-6.49, -3.63, 33.27], [-4.24, -3.63, 32.26], [-6.48, -3.62, 30.85], [-0.86, -1.71, 29.88], [-5.35, -5.55, 29.31], [-7.6, -5.55, 27.64], [-5.35, -5.55, 27.1], [-6.5, -3.59, 26.05], [-2.02, -7.47, 43.22], [-3.13, -5.55, 42.2], [-7.62, -5.55, 41.66], [-3.12, -5.55, 39.98], [-4.26, -3.63, 39.44], [-2.0, -7.47, 38.42], [-4.24, -7.47, 37.05], [-2.0, -7.47, 36.04], [-3.12, -5.55, 35.51], [-2.0, -7.47, 33.79], [-3.12, -5.55, 33.27], [-7.61, -5.55, 32.26], [-3.11, -5.55, 30.85], [-4.23, -3.62, 29.87], [-1.99, -7.48, 29.33], [-4.23, -7.48, 27.63], [-1.98, -7.49, 27.12], [-3.11, -5.63, 26.03], [-8.75, -11.31, 43.22], [-3.13, -9.4, 42.2], [-7.62, -9.4, 41.66], [-3.12, -9.4, 39.98], [-4.26, -7.47, 39.44], [-8.73, -11.32, 38.42], [-4.24, -11.32, 37.05], [-8.73, -11.32, 36.04], [-3.12, -9.4, 35.51], [-8.73, -11.32, 33.79], [-3.12, -9.4, 33.27], [-7.61, -9.4, 32.26], [-3.11, -9.4, 30.85], [-4.23, -7.47, 29.88], [-8.72, -11.33, 29.31], [-4.23, -11.33, 27.64], [-8.71, -11.33, 27.1], [-3.13, -9.47, 26.06], [-5.38, -9.39, 43.22], [-6.5, -7.48, 42.2], [-4.26, -7.47, 41.66], [-6.49, -7.47, 39.98], [-7.62, -5.55, 39.44], [-5.37, -9.4, 38.42], [-7.61, -9.4, 37.05], [-5.36, -9.4, 36.04], [-6.49, -7.47, 35.51], [-5.36, -9.4, 33.79], [-6.49, -7.47, 33.27], [-4.24, -7.47, 32.26], [-6.47, -7.47, 30.85], [-7.59, -5.56, 29.88], [-5.36, -9.4, 29.33], [-7.59, -9.39, 27.62], [-5.34, -9.39, 27.12], [-6.49, -7.4, 26.06], [-5.38, -1.7, 43.22], [-9.86, -13.24, 42.2], [-7.62, -13.24, 41.66], [-9.86, -13.24, 39.98], [-4.26, -11.32, 39.44], [-5.37, -1.7, 38.42], [-0.88, -1.7, 37.05], [-5.36, -1.7, 36.04], [-9.86, -13.24, 35.51], [-5.36, -1.71, 33.79], [-9.85, -13.24, 33.27], [-7.61, -13.24, 32.26], [-9.84, -13.24, 30.85], [-4.23, -11.32, 29.88], [-5.35, -1.71, 29.31], [-0.88, -1.71, 27.64], [-5.35, -1.71, 27.09], [-9.87, -13.28, 26.06], [-5.38, -13.24, 43.22], [-6.5, -11.32, 42.2], [-4.26, -11.32, 41.66], [-6.49, -11.32, 39.98], [-7.62, -9.4, 39.44], [-5.37, -13.24, 38.42], [-7.61, -13.24, 37.05], [-5.36, -13.24, 36.04], [-6.49, -11.32, 35.51], [-5.36, -13.24, 33.79], [-6.49, -11.32, 33.27], [-4.24, -11.32, 32.26], [-6.48, -11.32, 30.85], [-7.6, -9.4, 29.88], [-5.36, -13.24, 29.33], [-7.58, -13.24, 27.6], [-5.33, -13.24, 27.14], [-6.48, -11.25, 26.02], [-2.02, -3.62, 43.22], [-3.13, -1.71, 42.2], [-0.89, -1.7, 41.66], [-3.12, -1.71, 39.98], [-7.62, -13.24, 39.44], [-2.0, -3.63, 38.42], [-4.24, -3.63, 37.05], [-2.0, -3.63, 36.04], [-3.12, -1.7, 35.51], [-2.0, -3.63, 33.79], [-3.12, -1.7, 33.27], [-0.88, -1.7, 32.26], [-3.12, -1.71, 30.85], [-7.6, -13.25, 29.87], [-1.99, -3.63, 29.33], [-4.22, -3.63, 27.6], [-1.97, -3.64, 27.14], [-3.11, -1.72, 25.98]], "relaxed_positions_A": [[-5.05, -8.41, 7.2], [-6.73, -10.09, 7.18], [-3.36, -6.72, 9.57], [-5.04, -8.41, 9.57], [-5.05, -8.41, 11.94], [-6.73, -6.73, 11.94], [-6.73, -10.1, 14.32], [-5.05, -8.41, 14.32], [-5.05, -8.41, 16.7], [-3.37, -10.1, 16.7], [-6.73, -10.1, 19.08], [-5.05, -8.41, 19.08], [-5.05, -8.43, 21.49], [-6.76, -10.11, 21.49], [-6.72, -10.25, 23.91], [-5.1, -8.59, 23.95], [-5.05, -5.05, 7.2], [-6.73, -6.73, 7.18], [-3.36, -3.36, 9.57], [-5.04, -5.04, 9.57], [-5.05, -5.05, 11.94], [-6.73, -3.37, 11.94], [-6.73, -6.73, 14.32], [-5.05, -5.05, 14.32], [-5.05, -5.05, 16.7], [-3.37, -6.73, 16.7], [-6.73, -6.73, 19.08], [-5.05, -5.05, 19.08], [-5.06, -5.06, 21.46], [-6.72, -6.74, 21.48], [-6.72, -6.82, 23.89], [-5.12, -5.14, 24.09], [-5.05, -1.68, 7.2], [-6.73, -3.36, 7.18], [-6.72, -13.45, 9.57], [-5.04, -1.68, 9.57], [-5.05, -1.68, 11.94], [-6.73, 0.0, 11.94], [-6.73, -3.37, 14.32], [-5.05, -1.68, 14.32], [-5.05, -1.68, 16.7], [-3.37, -3.37, 16.7], [-6.73, -3.37, 19.08], [-5.05, -1.68, 19.08], [-5.07, -1.68, 21.43], [-6.7, -3.37, 21.44], [-6.73, -3.38, 23.84], [-5.11, -1.68, 24.07], [-8.41, -8.41, 7.2], [-3.37, -10.09, 7.18], [-6.72, -6.72, 9.57], [-8.41, -8.41, 9.57], [-8.41, -8.41, 11.94], [-3.37, -6.73, 11.94], [-3.37, -10.1, 14.32], [-8.41, -8.41, 14.32], [-8.41, -8.41, 16.7], [-6.73, -10.1, 16.7], [-3.37, -10.1, 19.08], [-8.41, -8.41, 19.08], [-8.42, -8.39, 21.49], [-3.35, -10.08, 21.48], [-3.36, -10.02, 23.88], [-8.47, -8.24, 23.98], [-1.68, -5.05, 7.2], [-3.37, -6.73, 7.18], [-6.72, -3.36, 9.57], [-1.68, -5.04, 9.57], [-1.68, -5.05, 11.94], [-3.37, -3.37, 11.94], [-3.37, -6.73, 14.32], [-1.68, -5.05, 14.32], [-1.68, -5.05, 16.7], [-6.73, -6.73, 16.7], [-3.37, -6.73, 19.08], [-1.68, -5.05, 19.08], [-1.68, -5.03, 21.48], [-3.39, -6.71, 21.49], [-3.35, -6.57, 23.91], [-1.68, -4.9, 23.79], [-1.68, -1.68, 7.2], [-3.37, -3.36, 7.18], [-10.09, -13.45, 9.57], [-1.68, -1.68, 9.57], [-1.68, -1.68, 11.94], [-3.37, 0.0, 11.94], [-3.37, -3.37, 14.32], [-1.68, -1.68, 14.32], [-1.68, -1.68, 16.7], [-6.73, -3.37, 16.7], [-3.37, -3.37, 19.08], [-1.68, -1.68, 19.08], [-1.67, -1.68, 21.45], [-3.41, -3.35, 21.47], [-3.37, -3.26, 23.88], [-1.62, -1.67, 23.69], [-5.05, -11.78, 7.2], [-6.73, -13.46, 7.18], [-3.36, -10.09, 9.57], [-5.04, -11.77, 9.57], [-5.05, -11.78, 11.94], [-6.73, -10.1, 11.94], [-3.37, 0.0, 14.32], [-5.05, -11.78, 14.32], [-5.05, -11.78, 16.7], [0.0, 0.0, 16.7], [-3.37, 0.0, 19.08], [-5.05, -11.78, 19.08], [-5.04, -11.8, 21.47], [-6.78, -13.47, 21.47], [-3.37, -0.08, 23.86], [-5.03, -11.91, 23.77], [-8.41, -11.78, 7.2], [-3.37, -13.46, 7.18], [-6.72, -10.09, 9.57], [-8.41, -11.77, 9.57], [-8.41, -11.78, 11.94], [-3.37, -10.1, 11.94], [0.0, 0.0, 14.32], [-8.41, -11.78, 14.32], [-8.41, -11.78, 16.7], [-3.37, 0.0, 16.7], [0.0, 0.0, 19.08], [-8.41, -11.78, 19.08], [-8.43, -11.77, 21.45], [-10.06, -13.45, 21.44], [-3.37, -13.45, 23.84], [-8.48, -11.7, 24.09], [-5.37, -5.55, 43.16], [-6.48, -3.63, 42.15], [-4.24, -3.63, 41.6], [-6.48, -3.63, 39.92], [-0.88, -1.71, 39.38], [-5.35, -5.55, 38.36], [-7.6, -5.55, 37.0], [-5.35, -5.55, 35.98], [-6.48, -3.63, 35.46], [-5.35, -5.55, 33.74], [-6.48, -3.63, 33.21], [-4.23, -3.63, 32.2], [-6.46, -3.63, 30.82], [-0.84, -1.71, 29.82], [-5.34, -5.55, 29.27], [-7.58, -5.54, 27.6], [-5.33, -5.54, 27.02], [-6.5, -3.59, 26.08], [-2.01, -7.47, 43.16], [-3.12, -5.56, 42.15], [-7.61, -5.55, 41.6], [-3.11, -5.55, 39.92], [-4.25, -3.63, 39.38], [-1.99, -7.48, 38.36], [-4.23, -7.48, 37.0], [-1.99, -7.48, 35.98], [-3.11, -5.55, 35.46], [-1.99, -7.48, 33.74], [-3.11, -5.55, 33.21], [-7.6, -5.55, 32.2], [-3.1, -5.56, 30.83], [-4.22, -3.63, 29.8], [-1.98, -7.48, 29.28], [-4.21, -7.48, 27.58], [-1.96, -7.49, 27.05], [-3.09, -5.63, 26.06], [-8.74, -11.32, 43.16], [-3.12, -9.4, 42.15], [-7.61, -9.4, 41.6], [-3.11, -9.4, 39.92], [-4.25, -7.48, 39.38], [-8.72, -11.32, 38.36], [-4.23, -11.32, 37.0], [-8.72, -11.32, 35.98], [-3.11, -9.4, 35.46], [-8.72, -11.32, 33.74], [-3.11, -9.4, 33.21], [-7.6, -9.4, 32.2], [-3.1, -9.4, 30.82], [-4.21, -7.47, 29.81], [-8.7, -11.33, 29.27], [-4.22, -11.33, 27.6], [-8.69, -11.33, 27.02], [-3.12, -9.47, 26.08], [-5.37, -9.39, 43.16], [-6.48, -7.48, 42.15], [-4.24, -7.48, 41.6], [-6.48, -7.48, 39.92], [-7.61, -5.55, 39.38], [-5.35, -9.4, 38.36], [-7.6, -9.4, 37.0], [-5.35, -9.4, 35.98], [-6.48, -7.48, 35.46], [-5.35, -9.4, 33.74], [-6.48, -7.48, 33.21], [-4.23, -7.48, 32.2], [-6.46, -7.47, 30.82], [-7.57, -5.56, 29.82], [-5.34, -9.4, 29.28], [-7.58, -9.4, 27.58], [-5.33, -9.39, 27.06], [-6.48, -7.4, 26.08], [-5.37, -1.7, 43.16], [-9.85, -13.25, 42.15], [-7.61, -13.24, 41.6], [-9.84, -13.25, 39.92], [-4.25, -11.32, 39.38], [-5.35, -1.71, 38.36], [-0.87, -1.71, 37.0], [-5.35, -1.71, 35.98], [-9.84, -13.25, 35.46], [-5.35, -1.71, 33.74], [-9.84, -13.25, 33.21], [-7.6, -13.25, 32.2], [-9.83, -13.25, 30.82], [-4.21, -11.32, 29.82], [-5.33, -1.71, 29.26], [-0.86, -1.71, 27.61], [-5.33, -1.71, 27.01], [-9.87, -13.28, 26.08], [-5.37, -13.24, 43.16], [-6.48, -11.32, 42.15], [-4.24, -11.32, 41.6], [-6.48, -11.32, 39.92], [-7.61, -9.4, 39.38], [-5.35, -13.25, 38.36], [-7.6, -13.25, 37.0], [-5.35, -13.25, 35.98], [-6.48, -11.32, 35.46], [-5.35, -13.25, 33.74], [-6.48, -11.32, 33.21], [-4.23, -11.32, 32.2], [-6.47, -11.32, 30.83], [-7.58, -9.41, 29.81], [-5.35, -13.24, 29.29], [-7.57, -13.25, 27.56], [-5.32, -13.24, 27.09], [-6.45, -11.25, 26.05], [-2.01, -3.63, 43.16], [-3.12, -1.71, 42.15], [-0.88, -1.71, 41.6], [-3.11, -1.71, 39.92], [-7.61, -13.25, 39.38], [-1.99, -3.63, 38.36], [-4.23, -3.63, 37.0], [-1.99, -3.63, 35.98], [-3.11, -1.71, 35.46], [-1.99, -3.63, 33.74], [-3.11, -1.71, 33.21], [-0.87, -1.71, 32.2], [-3.1, -1.71, 30.83], [-7.59, -13.25, 29.8], [-1.98, -3.63, 29.29], [-4.2, -3.63, 27.56], [-1.95, -3.64, 27.09], [-3.08, -1.72, 26.02]], "largest_force_eV_per_A": 0.042}, "run_times": ["structure search with the learned potential PET-MAD and D3 (254 atoms): 385 s on 16 vCPUs (AMD EPYC).", "r²SCAN+rVV10 potentials and edges of a bulk crystal in our DFT code, 2 runs (2 to 6 atoms): 5 to 11 s each on 16 vCPUs (AMD EPYC).", "HSE06 band edges of a bulk crystal in our DFT code, 2 runs (2 to 6 atoms): 4 to 9 s each on 16 vCPUs (AMD EPYC).", "r²SCAN+rVV10 relaxation of a slab in our DFT code, 3 runs (126 to 254 atoms): 117 to 1,008 s each on 16 vCPUs (AMD EPYC, Intel Xeon).", "r²SCAN+rVV10 single point of a slab in our DFT code, 3 runs (126 to 254 atoms): 70 to 270 s each on 16 vCPUs (AMD EPYC, Intel Xeon)."]}